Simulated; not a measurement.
{"formula": "Sc4CCl6", "space_group": "Pbam", "property": "orbital make-up of the electronic states", "method": {"name": "r²SCAN, with Löwdin's projections of the states", "program": "our DFT code", "known_error": "In our tests on 61 crystals, our DFT code and VASP agreed within 0.05 eV on a centre and 1 point on a share nine times in ten, but another choice of orbitals often changes a share by 10 to 60% of itself, and typically moves a centre by 0.1 eV, or by 0.3 for an early metal's d and 0.7 for a metal's p."}, "notes": ["Our DFT code projects the states on free atoms' orbitals, made orthogonal by Löwdin's method, and our own script averages over energy, so counts and shares are approximate.", "A shell's centre is the mean energy of the middle 80% of its filled states, over all its element's atoms, and its marks are the means around their 10% and 90% points. Its count includes its share of the bonds, so a formally empty shell has one too.", "Energies are from the Fermi level, and states are counted down to −17 eV. A shell may have gaps between its marks, so its centre is a mean and needn't be a level. Weight in a distant band can pull a mark far out, and the centre too.", "Densities of states are of both spins, and are converged to about 5%, except beside narrow peaks and in dips. Those at the Fermi level are averaged over about 0.1 eV, so beside a steep edge they take in its tail.", "The rest of the states lies in shells that aren't named, such as most elements' outer s, or in no orbital, as between the atoms. Most metals' empty p shells aren't projected on, so their neighbours' counts and shares take in part of that weight.", "The d shell of Sc is wide enough to take in part of the neighbours' states, so its weight in the filled states and at the Fermi level can be too high."], "values": {"filled_shells": {"Sc 3d": {"electrons_per_atom": 1.6, "centre_eV": -3.5, "lower_mark_eV": -7.2, "upper_mark_eV": -0.2}, "C 2p": {"electrons_per_atom": 3.5, "centre_eV": -2.85, "lower_mark_eV": -3.9, "upper_mark_eV": -2.5}, "Cl 3p": {"electrons_per_atom": 5.4, "centre_eV": -5.67, "lower_mark_eV": -6.7, "upper_mark_eV": -4.3}}, "states_at_the_fermi_level_per_eV_per_atom": 0.36, "mean_states_per_eV_per_atom_in_ranges_from_the_fermi_level": {"−1.5 to 0 eV": 0.12, "−0.3 to 0 eV": 0.33, "0 to 0.3 eV": 0.32, "0 to 1.5 eV": 0.31}, "shares_at_the_fermi_level_percent": {"Sc 3d": 90, "Cl 3p": 6, "C 2p": 1, "the rest": 3}, "states_at_the_fermi_level_per_eV_per_atom_of_its_element": {"Sc 3d": 0.89, "C 2p": 0.031, "Cl 3p": 0.037}}, "structure": {"cell": {"a": 11.87, "b": 11.988, "c": 3.531}, "sites": [["Sc", "4g", 0.1309, 0.1367, 0], ["Sc", "4h", 0.0938, 0.9119, 0.5], ["C", "2a", 0, 0, 0], ["Cl", "4g", 0.213, 0.8005, 0], ["Cl", "4h", 0.0369, 0.2589, 0.5], ["Cl", "4h", 0.2409, 0.5503, 0.5]], "relaxed_in": "r²SCAN", "starting_structure": "a guess, made by putting other elements into another crystal's structure, and relaxing or resizing it with learned potentials"}, "ground_state": {"method": "r²SCAN", "program": "our DFT code", "energy_above_hull_meV_per_atom": 0, "magnetic_order": "none"}, "notes_on_the_results": {"notes": ["Within 1.5 eV of the Fermi level the density of states, per eV and atom and averaged over about 0.1 eV, is highest (0.45) at +0.35 eV. It stays above half of that from −0.53 to +0.47 eV. Unaveraged, it is under 0.002, as in a gap or a very light band, from about −2.23 to −0.58 eV."]}, "run_times": {"this_property": ["Our DFT code, r²SCAN single point with density of states (22 atoms, 90 k-points, 684-point k-mesh for the density of states): 52 s on 16 vCPUs (AMD EPYC)."]}}